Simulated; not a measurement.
{"material": "R-3m KNdS₂(10-14) on I-42d CdSnAs₂(110)", "family": "junctions of semiconductors and insulators", "design": {"substrate": "CdSnAs2", "film": "KNdS2", "fit": 1}, "method": "One abrupt interface between two stoichiometric slabs in vacuum, at 0 K, with the film strained to the substrate. Indices are on the axes of each space group's standard setting. Each crystal was relaxed beforehand in r²SCAN+rVV10 in VASP. The learned potential PET-MAD ranked its faces and endings, and with D3 chose the arrangement, and but for magnetic metals and some other magnets set the film's thinning and inner displacements and each slab's far face, which DFT holds as they are. r²SCAN+rVV10 in our DFT code (PAW, 480 eV, dipole correction) relaxed up to 6 Å on each side of the interface, and the same atoms of each slab alone, for up to three pairs of endings. The values are those of the pair with the highest work of separation less the cost of its two cuts, which is the potential's less what the bare slabs gain in DFT. Band edges are those of the unstrained bulk crystals in HSE06, plus any spin–orbit shift from r²SCAN in VASP, lined up by the atoms' potentials in each slab's middle, and followed to the interface along any field there.", "check_against_measurements": {"summary": "The valence offsets were compared with published measurements on 103 pairs, whatever face was measured, and the conduction offsets on 40, many of them derived from measured gaps. They were 0.91 and 0.93 eV off (root mean square). Half of the valence offsets were within 0.38 eV, but 19 missed by over 1 eV, and the worst by 3.9 eV. Sorted afterwards, those with a face that is said to be made neutral by a partly filled plane, or with a warning of a field, did no better than predicting no change, and those with a gap of over 6 eV were about 1.2 eV off. The work and the dipole are unchecked. About a fifth of the library was added after this comparison: most of its magnets, ordered alloys and semimetals, every crystal of over 24 atoms, and those with Pr, Nd or a noble gas.", "properties": {"valence offset": {"bar": "missed, with a mean error in a change of 0.92 eV, against a bar of 0.35 and 1.76 for predicting no change", "least_change_taken_as_resolved": "0.95 eV"}, "conduction offset": {"bar": "missed, with a mean error in a change of 0.70 eV, against a bar of 0.35 and 1.42 for predicting no change", "least_change_taken_as_resolved": "0.95 eV"}}}, "known_limit": "Our DFT code often warns that a k-mesh, which is shifted off Γ, lacks the crystal's symmetry. For 107 bulk crystals with that warning, the HSE06 gaps were within 0.1 eV of VASP's. Its effect on the slabs is untested.", "warnings": ["The 4f electrons of Nd are held in the core, as for a trivalent atom, by pslibrary's PAW files with an added f projector that was set by agreement with VASP.", "In real KNdS₂, 4f levels can lie inside this gap, which may then be narrower, and neither code has them.", "Nothing tests how far the two crystals would react in time, or whether this interface could be grown. Other faces, endings or oxygen contents can give very different values."], "caution": "Some of these results are doubtful; see the notes after them.", "substrate": {"formula": "CdSnAs2", "space_group": "I-42d", "lattice_lengths_A": [6.121, 6.121, 11.989], "face": "(110)", "cells_in_the_ending": 1, "outer_planes_before_relaxing": "CdSnAs₂, CdSnAs₂ at 2.2 Å", "on_the_relaxed_bare_face": "each element's outermost atom lies at a depth of 0.0 Å for As, 0.9 Å for Cd and 0.9 Å for Sn", "hse06_gap_eV": 0.19, "r2scan_rvv10_gap_without_spin_orbit_coupling_eV": 0.05, "spin_orbit_coupling_included": true, "bare_ionisation_energy_eV": 5.1, "bare_electron_affinity_eV": 4.91}, "film": {"formula": "KNdS2", "space_group": "R-3m", "lattice_lengths_A": [4.172, 4.172, 21.868], "face": "(10-14)", "cells_in_the_ending": 1, "outer_planes_before_relaxing": "KNdS, S at 0.3 Å", "on_the_relaxed_bare_face": "each element's outermost atom lies at a depth of 0.0 Å for K, 0.0 Å for S and 0.4 Å for Nd", "note": "The lattice lengths are the unstrained crystal's, and the bare levels the strained film's.", "hse06_gap_eV": 3.07, "r2scan_rvv10_gap_without_spin_orbit_coupling_eV": 2.53, "spin_orbit_coupling_included": true, "bare_ionisation_energy_eV": 5.29, "bare_electron_affinity_eV": 2.22}, "fit": "3 cells of KNdS₂(10-14) on 2 of CdSnAs₂(110), with [20-2-1] along [1-10], in 103.8 Å² and 160 atoms; the film is strained by −0.9% and −4.2% in the plane and +1.4% along its normal", "values": {"valence_offset_eV": -1.24, "conduction_offset_eV": 1.64, "work_of_separation_J_per_m2": 0.51, "shortest_distance_across_A": 2.58, "interface_dipole_eV": -1.05, "alignment": "straddling (type I), with the lower conduction edge in CdSnAs₂ and the higher valence edge in CdSnAs₂"}, "standard_errors": {}, "definitions": {"valence_offset_eV": "The film's valence edge less the substrate's.", "conduction_offset_eV": "The film's conduction edge less the substrate's.", "work_of_separation_J_per_m2": "The energy to part the interface into two relaxed slabs, with the film still strained.", "shortest_distance_across_A": "The shortest distance between an atom of the substrate and one of the film.", "interface_dipole_eV": "How far joining raises the film's levels against the substrate's, from where a common vacuum level puts them."}, "search": ["the learned potential PET-MAD, with D3's dispersion, relaxed 32 placings, and has a work of separation of 0.55 J/m² for this one", "CdSnAs₂ ends, before relaxing and in one cell of its face, in CdSnAs₂, CdSnAs₂ at 2.2 Å", "KNdS₂ ends, before relaxing and in one cell of its face, in KNdS, S at 0.3 Å", "the potential has no spin, and was given La in place of Nd"], "other_endings": [], "bonding": "shortest distance across 2.58 Å (S–Sn, the film's atom first); contacts within 1.17 times their covalent radii and 0.7 Å of both atoms' shortest: S–Sn 1.0 per nm² at 2.58 Å, S–Cd 1.0 per nm² at 2.79 Å, Nd–As 1.9 per nm² at 3.07–3.08 Å, K–As 2.9 per nm² at 3.10–3.65 Å", "structure": {"cell_A": [[5.067, 7.018, 0.0], [-9.72, 7.018, 0.0], [0.0, 0.0, 53.76]], "symbols": "As Cd Sn As As Cd Sn As As Cd Sn As As Cd Sn As As Cd Sn As As Cd Sn As As Cd Sn As As Cd Sn As As Cd Sn As As Cd Sn As As Cd Sn As As Cd Sn As As Cd Sn As As Cd Sn As As Cd Sn As As Cd Sn As As Cd Sn As As Cd Sn As As Cd Sn As As Cd Sn As As Cd Sn As As Cd Sn As S K Nd S S K Nd S S K Nd S S K Nd S S K Nd S S K Nd S S K Nd S S K Nd S S K Nd S S K Nd S S K Nd S S K Nd S S K Nd S S K Nd S S K Nd S S K Nd S S K Nd S S K Nd S", "substrate_atoms": 88, "positions_from_the_learned_potential_A": [[2.46, 6.3, 6.54], [2.22, 3.85, 7.39], [-2.75, 7.2, 7.4], [-0.15, 2.71, 6.81], [-1.07, 6.18, 9.09], [1.46, 6.98, 8.92], [-1.19, 3.55, 9.05], [-5.97, 9.63, 9.13], [0.03, 2.66, 11.22], [-2.34, 7.03, 11.27], [2.51, 3.5, 11.25], [2.56, 6.13, 11.23], [-5.98, 9.63, 13.38], [-1.16, 3.51, 13.4], [1.37, 7.02, 13.4], [-1.1, 6.16, 13.42], [2.6, 6.16, 15.55], [-7.19, 10.53, 15.57], [-2.33, 7.02, 15.57], [0.04, 2.62, 15.59], [-1.12, 6.13, 17.71], [1.37, 7.02, 17.73], [-1.16, 3.51, 17.73], [-5.96, 9.67, 17.75], [0.06, 2.65, 19.88], [-2.33, 7.02, 19.9], [-7.19, 10.53, 19.9], [2.57, 6.13, 19.92], [-5.98, 9.63, 22.04], [-1.16, 3.51, 22.06], [1.37, 7.02, 22.06], [-1.1, 6.16, 22.08], [2.63, 6.12, 24.18], [-7.15, 10.49, 24.24], [-2.35, 7.05, 24.2], [0.07, 2.62, 24.21], [-1.12, 6.15, 26.31], [1.4, 6.99, 26.31], [-1.26, 3.54, 26.26], [-5.88, 9.55, 26.41], [-0.01, 2.77, 28.41], [4.73, 7.13, 28.49], [2.31, 3.83, 28.0], [2.29, 6.23, 28.65], [-4.93, 6.3, 6.54], [-5.17, 3.85, 7.39], [4.64, 7.2, 7.4], [-2.48, 9.73, 6.81], [-8.47, 6.18, 9.09], [-5.93, 6.98, 8.92], [-3.52, 10.57, 9.05], [1.42, 9.63, 9.13], [-2.3, 9.68, 11.22], [-0.01, 0.01, 11.27], [0.19, 10.52, 11.25], [-4.84, 6.13, 11.23], [1.41, 9.63, 13.38], [-3.49, 10.53, 13.4], [-6.02, 7.02, 13.4], [-8.49, 6.16, 13.42], [-4.8, 6.16, 15.55], [-4.86, 3.51, 15.57], [-9.72, 7.02, 15.57], [-2.29, 9.63, 15.59], [-3.45, 13.14, 17.71], [-6.02, 7.02, 17.73], [-3.49, 10.53, 17.73], [-3.63, 2.65, 17.75], [-2.26, 9.67, 19.88], [-4.65, 14.04, 19.9], [-4.86, 3.51, 19.9], [-4.82, 6.13, 19.92], [1.41, 9.63, 22.04], [-3.49, 10.53, 22.06], [-6.02, 7.02, 22.06], [-8.49, 6.16, 22.08], [-4.82, 6.17, 24.23], [-4.87, 3.53, 24.19], [-9.68, 7.01, 24.26], [-2.29, 9.67, 24.23], [-3.47, 13.17, 26.5], [-6.0, 6.88, 26.51], [-3.43, 10.54, 26.43], [1.37, 9.63, 26.36], [-2.36, 9.74, 28.68], [-2.67, 7.17, 28.13], [-4.91, 3.57, 28.48], [-4.97, 6.17, 28.82], [1.31, 5.83, 47.22], [1.06, 8.9, 47.17], [-1.41, 5.47, 46.93], [-0.99, 2.64, 46.89], [-1.5, 5.35, 44.11], [1.48, 6.07, 43.99], [-1.07, 2.53, 44.0], [1.21, 9.11, 43.81], [-1.12, 2.49, 41.06], [-1.35, 5.55, 40.87], [1.18, 9.06, 40.87], [1.66, 6.26, 40.69], [1.17, 9.08, 38.0], [-0.89, 2.78, 37.82], [1.65, 6.29, 37.82], [-1.12, 5.83, 37.63], [1.64, 6.28, 34.88], [1.36, 9.33, 34.82], [-1.16, 5.78, 34.68], [-0.75, 2.97, 34.37], [-1.21, 5.77, 31.79], [1.79, 6.57, 31.69], [-0.7, 3.02, 31.43], [-3.59, 2.69, 30.54], [-1.93, 8.17, 47.22], [-2.18, 11.24, 47.17], [-4.65, 7.81, 46.93], [-4.23, 4.98, 46.89], [-4.74, 7.69, 44.11], [-1.76, 8.41, 43.99], [-4.31, 4.87, 44.0], [-2.03, 11.45, 43.81], [-4.36, 4.83, 41.06], [-4.59, 7.89, 40.87], [-2.06, 11.4, 40.87], [-1.58, 8.6, 40.69], [-2.07, 11.42, 38.0], [-4.13, 5.12, 37.82], [-1.59, 8.63, 37.82], [-4.36, 8.17, 37.63], [-1.58, 8.59, 34.91], [-1.87, 11.67, 34.86], [-4.4, 8.16, 34.71], [-3.94, 5.34, 34.57], [-4.4, 8.15, 31.89], [-1.41, 8.85, 31.68], [-4.05, 5.36, 31.63], [-1.68, 11.88, 31.88], [-5.17, 10.51, 47.22], [4.3, 6.56, 47.17], [1.83, 3.13, 46.93], [-7.47, 7.32, 46.89], [1.74, 3.01, 44.11], [-5.0, 10.75, 43.99], [-7.55, 7.21, 44.0], [4.45, 6.77, 43.81], [-7.6, 7.17, 41.06], [1.89, 3.21, 40.87], [4.42, 6.72, 40.87], [-4.82, 10.94, 40.69], [4.41, 6.74, 38.0], [-7.37, 7.46, 37.82], [-4.83, 10.96, 37.82], [2.12, 3.49, 37.63], [-4.87, 10.94, 34.91], [4.64, 6.94, 34.58], [2.08, 3.45, 34.64], [-7.2, 7.7, 34.5], [2.06, 3.38, 31.74], [-4.61, 11.14, 31.15], [-7.15, 7.54, 31.57], [-0.2, 0.22, 31.28]], "relaxed_positions_A": [[2.46, 6.3, 6.54], [2.22, 3.85, 7.39], [-2.75, 7.2, 7.4], [-0.15, 2.71, 6.81], [-1.07, 6.18, 9.09], [1.46, 6.98, 8.92], [-1.19, 3.55, 9.05], [-5.97, 9.63, 9.13], [0.03, 2.66, 11.22], [-2.34, 7.03, 11.27], [2.51, 3.5, 11.25], [2.56, 6.13, 11.23], [-5.98, 9.63, 13.38], [-1.16, 3.51, 13.4], [1.37, 7.02, 13.4], [-1.1, 6.16, 13.42], [2.6, 6.16, 15.55], [-7.19, 10.53, 15.57], [-2.33, 7.02, 15.57], [0.04, 2.62, 15.59], [-1.12, 6.13, 17.71], [1.37, 7.02, 17.73], [-1.16, 3.51, 17.73], [-5.96, 9.67, 17.75], [0.06, 2.65, 19.88], [-2.33, 7.02, 19.9], [-7.19, 10.53, 19.9], [2.57, 6.13, 19.92], [-5.98, 9.63, 22.04], [-1.16, 3.51, 22.06], [1.37, 7.02, 22.06], [-1.1, 6.16, 22.08], [2.65, 6.12, 24.17], [-7.16, 10.49, 24.25], [-2.33, 7.05, 24.2], [0.05, 2.62, 24.23], [-1.1, 6.16, 26.33], [1.43, 7.0, 26.31], [-1.24, 3.55, 26.32], [-5.86, 9.57, 26.42], [0.02, 2.79, 28.45], [4.73, 7.17, 28.49], [2.33, 3.86, 28.01], [2.3, 6.26, 28.66], [-4.93, 6.3, 6.54], [-5.17, 3.85, 7.39], [4.64, 7.2, 7.4], [-2.48, 9.73, 6.81], [-8.47, 6.18, 9.09], [-5.93, 6.98, 8.92], [-3.52, 10.57, 9.05], [1.42, 9.63, 9.13], [-2.3, 9.68, 11.22], [-0.01, 0.01, 11.27], [0.19, 10.52, 11.25], [-4.84, 6.13, 11.23], [1.41, 9.63, 13.38], [-3.49, 10.53, 13.4], [-6.02, 7.02, 13.4], [-8.49, 6.16, 13.42], [-4.8, 6.16, 15.55], [-4.86, 3.51, 15.57], [-9.72, 7.02, 15.57], [-2.29, 9.63, 15.59], [-3.45, 13.14, 17.71], [-6.02, 7.02, 17.73], [-3.49, 10.53, 17.73], [-3.63, 2.65, 17.75], [-2.26, 9.67, 19.88], [-4.65, 14.04, 19.9], [-4.86, 3.51, 19.9], [-4.82, 6.13, 19.92], [1.41, 9.63, 22.04], [-3.49, 10.53, 22.06], [-6.02, 7.02, 22.06], [-8.49, 6.16, 22.08], [-4.8, 6.18, 24.22], [-4.87, 3.53, 24.21], [-9.67, 7.01, 24.27], [-2.28, 9.67, 24.24], [-3.46, 13.18, 26.5], [-5.97, 6.88, 26.5], [-3.41, 10.55, 26.44], [1.4, 9.64, 26.39], [-2.33, 9.76, 28.68], [-2.68, 7.19, 28.15], [-4.88, 3.6, 28.51], [-4.98, 6.19, 28.84], [1.22, 5.73, 47.11], [0.97, 8.81, 47.06], [-1.5, 5.38, 46.82], [-1.08, 2.55, 46.77], [-1.59, 5.26, 43.99], [1.39, 5.97, 43.87], [-1.16, 2.43, 43.88], [1.12, 9.01, 43.7], [-1.21, 2.39, 40.94], [-1.44, 5.45, 40.76], [1.1, 8.96, 40.76], [1.57, 6.17, 40.57], [1.08, 8.98, 37.89], [-0.98, 2.68, 37.7], [1.56, 6.19, 37.7], [-1.2, 5.74, 37.52], [1.57, 6.21, 34.84], [1.33, 9.29, 34.75], [-1.21, 5.75, 34.63], [-0.76, 2.97, 34.31], [-1.25, 5.77, 31.78], [1.77, 6.58, 31.7], [-0.69, 3.05, 31.44], [-3.57, 2.77, 30.57], [-2.02, 8.07, 47.11], [-2.27, 11.15, 47.06], [-4.74, 7.72, 46.82], [-4.32, 4.89, 46.77], [-4.83, 7.6, 43.99], [-1.85, 8.31, 43.87], [-4.4, 4.77, 43.88], [-2.12, 11.35, 43.7], [-4.45, 4.73, 40.94], [-4.68, 7.79, 40.76], [-2.14, 11.3, 40.76], [-1.67, 8.51, 40.57], [-2.16, 11.32, 37.89], [-4.22, 5.02, 37.7], [-1.68, 8.53, 37.7], [-4.44, 8.08, 37.52], [-1.64, 8.52, 34.85], [-1.92, 11.63, 34.79], [-4.43, 8.13, 34.67], [-3.97, 5.33, 34.5], [-4.45, 8.15, 31.88], [-1.43, 8.86, 31.67], [-4.05, 5.4, 31.66], [-1.67, 11.9, 31.84], [-5.26, 10.41, 47.11], [4.21, 6.47, 47.06], [1.74, 3.04, 46.82], [-7.56, 7.23, 46.77], [1.65, 2.92, 43.99], [-5.09, 10.65, 43.87], [-7.64, 7.11, 43.88], [4.36, 6.67, 43.7], [-7.69, 7.07, 40.94], [1.8, 3.11, 40.76], [4.34, 6.62, 40.76], [-4.91, 10.85, 40.57], [4.32, 6.64, 37.89], [-7.46, 7.36, 37.7], [-4.92, 10.87, 37.7], [2.04, 3.4, 37.52], [-4.93, 10.88, 34.85], [4.59, 6.91, 34.57], [2.04, 3.43, 34.6], [-7.22, 7.7, 34.49], [2.05, 3.38, 31.73], [-4.62, 11.15, 31.17], [-7.18, 7.56, 31.69], [-0.21, 0.26, 31.28]], "largest_force_eV_per_A": 0.058}, "notes_on_the_results": {"warnings": ["r²SCAN inverts CdSnAs₂'s bands, at least with spin–orbit coupling, so its shifts are those of its p and s levels at Γ, which were told apart once beforehand. Its edges are less sure for that."]}, "run_times": ["structure search with the learned potential PET-MAD and D3 (160 atoms): 225 s on 16 vCPUs (Intel Xeon).", "r²SCAN+rVV10 potentials and edges of a bulk crystal in our DFT code, 2 runs (4 to 8 atoms): 7 to 8 s each on 16 vCPUs (AMD EPYC, Intel Xeon).", "HSE06 band edges of a bulk crystal in our DFT code (8 atoms): 13 s on 16 vCPUs (AMD EPYC).", "HSE06 band edges of a bulk crystal in our DFT code (4 atoms): 13 s on 16 vCPUs (AMD EPYC).", "r²SCAN+rVV10 relaxation of a slab in our DFT code, 3 runs (72 to 160 atoms): 101 to 758 s each on 16 vCPUs (Intel Xeon).", "r²SCAN+rVV10 single point of a slab in our DFT code, 3 runs (72 to 160 atoms): 59 to 1,313 s each on 16 vCPUs (Intel Xeon)."]}